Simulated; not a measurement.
{"formula": "FrSc(CO3)2", "space_group": "C2/c", "property": "Bader charges", "method": {"name": "r²SCAN, with Bader's analysis of the density", "program": "our DFT code", "known_error": "In our tests on over 100 crystals, our DFT code's and VASP's mean charges of an element differed by 0.01 e in the median, and by about 0.3 e at most, in perchlorates, where our DFT code's match a calculation with all the electrons."}, "notes": ["A Bader charge is not an oxidation state: in a salt it's usually smaller, and in an alloy it also counts how the atoms share the space.", "Our own script averages the atoms' charges, and gives any maximum of the density on a bond between two like atoms of a non-metal or metalloid to those atoms.", "The values leave out spin–orbit coupling.", "The remaining notes are on the crystal's structure and ground state.", "Nearly all the compounds of Fr from which the hull is built are copies of like elements' compounds, so a missing competing phase is likelier than usual.", "The gap in r²SCAN is typically 20 to 30% too narrow, by our tests."], "structure": {"cell": {"a": 8.94, "b": 9.362, "c": 7.86, "beta": 115.32}, "sites": [["Fr", "4e", 0, 0.1154, 0.25], ["Sc", "4e", 0, 0.6499, 0.25], ["C", "8f", 0.2085, 0.3857, 0.1976], ["O", "8f", 0.0981, 0.3477, 0.0365], ["O", "8f", 0.1557, 0.1848, 0.7235], ["O", "8f", 0.1837, 0.4922, 0.2851]], "relaxed_in": "r²SCAN", "starting_structure": "a guess, made by putting other elements into another crystal's structure, with its cell estimated from like compounds, by learned potentials and a fit to DFT's volumes"}, "values": {"mean_charges_e": {"Fr": 0.93, "Sc": 2.22, "C": 2.38, "O": -1.32}, "mean_basin_volumes_Å3": {"Fr": 38.3, "Sc": 8.6, "C": 3.0, "O": 15.9}}, "ground_state": {"method": "r²SCAN", "program": "our DFT code", "energy_above_hull_meV_per_atom": 0, "magnetic_order": "none"}, "run_times": {"this_property": ["Our DFT code, r²SCAN single point with Bader charges (20 atoms, 128 k-points): 15 s on 16 vCPUs (Intel Xeon)."]}}